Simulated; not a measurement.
{"formula": "CaGd2Po4", "space_group": "P2/m", "property": "band gap", "method": {"name": "HSE06, without phonons or spin–orbit coupling", "program": "dft", "known_error": "We have no test against measurement on compounds of Po or At, and in our tests on 56 of Tl, Pb or Bi, HSE06 without spin–orbit coupling missed the measured gap by 0.5 eV on average, and was usually too wide."}, "notes": ["Whether the gap is direct is judged in the zone of the magnetic cell, which is twice as large as the crystal's primitive cell and folds its bands.", "Spin–orbit coupling, which is left out, may narrow or close this gap.", "In our tests on 27 insulators with polonium, it took 0.7 eV off the gap in the median, and up to 1.5.", "HSE06 with spin–orbit coupling isn't set up here for magnets.", "The remaining notes are on the crystal's structure and ground state.", "Nearly all the compounds of Po from which the hull is built are copies of like elements' compounds, so a missing competing phase is likelier than usual.", "The ground state's band edges weren't searched for again with spin–orbit coupling, so its gap with that may be too wide. The ground state's two gaps alone don't show whether spin–orbit coupling has inverted the bands.", "r²SCAN+rVV10 can choose the wrong magnetic order, or give one to a crystal that really has none."], "structure": {"cell": {"a": 7.718, "b": 4.505, "c": 7.826, "beta": 108.17}, "sites": [["Ca", "1a", 0, 0, 0], ["Gd", "1f", 0, 0.5, 0.5], ["Gd", "1g", 0.5, 0, 0.5], ["Po", "2m", 0.2516, 0, 0.7472], ["Po", "2n", 0.2612, 0.5, 0.2469]], "relaxed_in": "r²SCAN+rVV10", "starting_structure": "a guess, made by putting other elements into another crystal's structure, with its cell estimated from like compounds, by learned potentials and a fit to DFT's volumes"}, "values": {"band_gap_eV": 0.95, "gap_type": "direct", "least_direct_gap_eV": 0.95, "band_gap_with_spin_orbit_eV": null}, "ground_state": {"method": "r²SCAN+rVV10", "program": "dft", "energy_above_hull_meV_per_atom": 15, "band_gap_eV": 0.76, "band_gap_with_spin_orbit_eV": 0.11, "magnetic_order": "antiferromagnetic"}, "run_times": {"this_property": ["HSE06 single point with band energies, 2 runs (14 atoms, 20 k-points, bands at 4 k-points, spin-polarised): 1.7 to 1.8 min each on 32 vCPUs (Intel Xeon).", "PBEsol+U single point, 2 runs (14 atoms, 6 k-points, spin-polarised): 38 to 45 s each on 4 vCPUs (Intel Xeon).", "PBEsol+U search for the lowest filling of the orbitals (14 atoms, 6 k-points, spin-polarised, light settings): 2.6 min on 4 vCPUs (Intel Xeon).", "Together these used 2.1 vCPU-hours."]}}